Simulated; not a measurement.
{"series": "Thermal ALD on NiSi₂(111) with SiCl4 and then H2", "what_changes": "the metal's precursor", "about": "These values are gathered from the members' own records, and the series may have further members that aren't given here. A pair of members is compared in the methods that have both. The methods disagree on it if two put it in opposite orders, each by more than any stated margin, and it's otherwise too close to tell if one is within that margin. Signs are counted likewise. A percentage is null where the mean size is within the margin. Agreement between methods doesn't show that they're right.", "quantities": [{"quantity": "the lowest temperature at which the precursor by itself goes on depositing its metal, or a carbide, nitride, oxide or phosphide of it, in K", "methods_and_checks": ["Our own mean-field simulations of thermal ALD on one face of the film, every 25 °C from 50 to 650 °C, with rate constants from plane-wave DFT: rev-vdW-DF2's structures and vibrations, and each functional's single points. Doses are 10 Pa of the precursor for 2 s and 100 Pa of each co-reactant for 10 s. optB88-vdW is close kin to rev-vdW-DF2, and RPBE has no dispersion, which can give a molecule a false barrier to landing. The model has only the film's own surface and buries free carbon only where a quantity says so, so it can miss the decomposition that ends a real window. It assumes that by-products never return, so that an uphill cycle can run, that a dose of Si or B limits itself, and that just one layer of a compound film can react in a cycle, and mixes freely. It also assumes that H and a co-reactant's own species don't crowd the precursor's, though in DFT's layers they do. Many windows rest on that, so a note gives rev-vdW-DF2's value with shared crowding where it differs. Each cycle has its own list of steps, whose choice can change a carbon-bearing precursor's growth hundreds of times, and decide whether there is any. A full layer can jam, since a step's products need their whole size in it, which can give a false lack of growth. Growth can be very sensitive to those sizes: making one residue 7% smaller cut one cycle's a hundredfold, and giving fragments that differ only in H their own sizes, in place of one, moved some onsets by over 200 K, in several functionals alike. Growth counts as the film's where it's near its composition, the precursor doesn't go on depositing with its residues, and no one foreign solid stays favoured, with over one atom a nm² of its foreign elements on the face, through all the doses (in unlimited growth, the precursor's) of the last cycle, or of most of the last ones where they swing. One usually is after some dose, so a real film may be impure. Growth doesn't count as self-limited where a longer dose of the precursor, or of a co-reactant with Al or Zn, was found to raise the deposit steeply, to several layers. All four functionals put every checked deposition from a halide, a carbonyl or RuO4 too far uphill, by about half of its enthalpy's mean size, so a lack of growth, or etching, may be false even where they agree. This model missed our pass mark against published processes (70% of each outcome right, and temperatures within 50 K, better than guessing their median and 75% in order). So did an earlier version, whose cases guided its changes. It ran at its own doses, on flat faces, and is fitted to no case, but wasn't built blind to any. Growth counted, self-limited or not, at any temperature that the paper tried, unless one foreign solid stayed favoured. The figures are rev-vdW-DF2's. Its new cases are too few for a pass. Of 6 processes that grew the metal, it grew it in 3, but all of those are just old cases with one more dose. In 6 that grew an oxide or a nitride, it grew no metal, but nothing else either. For 7 precursors, its temperatures of decomposition were a mean 219 K from the published ones (42% of the absolute temperature; +162 K with its sign), or 120 K (23%; +40 K) if their carbon can become graphite, against 85 K for guessing their median. Many of the published ones are only upper bounds, and one is disputed. On the old cases, which are no test of the changes, it grew the metal in 19 of the 24 that did (RPBE in 4, and rev-vdW-DF2 in 2 if every adsorbate crowds every other), and wrongly in 3 of the 11 that didn't. It was off by 78 K (16%; +58 K) in 18 lowest reported temperatures of growth, against 47 K for guessing, and by 267 K (50%; +255 K) in 8 of decomposition, or 126 K (24%; +37 K) with graphite, against 86 K. Temperatures outside 50 to 650 °C count as those ends, and without graphite 9 of the 15 precursors didn't decompose below 650 °C. Most of the processes that grew the metal burn the ligands of Ru, Rh or Ir, and none confirms the model's growth from a chloride, or of a silicide or an aluminide. The model also missed our pass mark on published processes for Co, Cu, Ni, Pt, W and four nitrides, with no silicide or aluminide among them. They were listed beforehand, but the model was then changed after runs on closely related cycles, and a few weren't calculated. In rev-vdW-DF2 it grew the metal in 13 of 15 that did (7 if every adsorbate crowds every other, and 4 in RPBE), though two of those were only a Cu precursor's own decomposition. The count stayed at 13 until more of nitrogen's steps were added, which made it 14, but that came after these results had been seen, so the gain is no test. It grew the metal in just 2 of 12 more that had been set aside as poorer tests. It grew a conducting nitride in 2 of 10 that did, and only from 450 °C. Of 28 that gave an oxide, another nitride or nothing, it wrongly grew the conductor in 11 (4 with that crowding), and nothing in 14. With O₂ or O₃ as the only co-reactant, all 12 processes of Co, Cu, Ni and W really gave oxides, but it gave the metal in 7. It was off by a mean 122 K (23% of the absolute temperature; +89 K with its sign) in 11 lowest reported temperatures of growth, most of all on the nitrides, against 79 K for guessing their median. In 11 temperatures of decomposition, many only bounds and none on Cu or Ni, it was off by 264 K (51%; +264 K), or 135 K (26%; +84 K) with graphite, against 66 K. Those figures count as 650 °C the 2 that didn't grow below that, and the 7 that didn't decompose (1 with graphite)."], "members": [{"member": "Ni(CH2CHCH2)2", "note": "Any metal from the precursor by itself grows at this compound face's rates, though it would soon cover the face, so such growth may be false. The precursor's carbon has no sink in the model's main runs, so any that stays shuts the face, and limits the growth by assumption. A lack of deposition by the precursor alone, or a window's upper end, is therefore no sign that it's stable. In the other limit, if its carbon can also become graphite with no barrier, which may be too easy, the precursor alone first goes on depositing at 250 °C in rev-vdW-DF2. Only bare C atoms and chains become graphite, so any other fragments can jam the face, and delay that by over 100 K. Near or below the simulated amounts of Ni* and CH2CHCH2*, DFT's layers rebuild the face or react, so their saturation is unsure, and a real face may go on reacting.", "rev-vdW-DF2": 523.0, "r²SCAN+rVV10": 523.0, "optB88-vdW": 523.0, "RPBE": 498.0}, {"member": "Ni(CH2CHCH2)Cp", "note": "No temperature can be given in RPBE. With shared crowding, 823 K. Any metal from the precursor by itself grows at this compound face's rates, though it would soon cover the face, so such growth may be false. The precursor's carbon has no sink in the model's main runs, so any that stays shuts the face, and limits the growth by assumption. A lack of deposition by the precursor alone, or a window's upper end, is therefore no sign that it's stable. In the other limit, if its carbon can also become graphite with no barrier, which may be too easy, the precursor alone first goes on depositing at 550 °C in rev-vdW-DF2. Only bare C atoms and chains become graphite, so any other fragments can jam the face, and delay that by over 100 K. Near or below the simulated amounts of Ni*, DFT's layers rebuild the face or react, so their saturation is unsure, and a real face may go on reacting.", "rev-vdW-DF2": 873.0, "r²SCAN+rVV10": 898.0, "optB88-vdW": 873.0}, {"member": "Ni(CO)4", "note": "No temperature can be given in RPBE. With shared crowding, none. Any metal from the precursor by itself grows at this compound face's rates, though it would soon cover the face, so such growth may be false. The precursor's carbon has no sink in the model's main runs, so any that stays shuts the face, and limits the growth by assumption. A lack of deposition by the precursor alone, or a window's upper end, is therefore no sign that it's stable. In the other limit, if its carbon can also become graphite with no barrier, which may be too easy, the precursor alone first goes on depositing at 275 °C in rev-vdW-DF2. Only bare C atoms and chains become graphite, so any other fragments can jam the face, and delay that by over 100 K. Near or below the simulated amounts of Ni*, DFT's layers rebuild the face or react, so their saturation is unsure, and a real face may go on reacting.", "optB88-vdW": 498.0}, {"member": "Ni(EtCp)2", "note": "No temperature can be given in RPBE. With shared crowding, none. Any metal from the precursor by itself grows at this compound face's rates, though it would soon cover the face, so such growth may be false. The precursor's carbon has no sink in the model's main runs, so any that stays shuts the face, and limits the growth by assumption. A lack of deposition by the precursor alone, or a window's upper end, is therefore no sign that it's stable. In the other limit, if its carbon can also become graphite with no barrier, which may be too easy, the precursor alone first goes on depositing at 150 °C in rev-vdW-DF2. Only bare C atoms and chains become graphite, so any other fragments can jam the face, and delay that by over 100 K. Near or below the simulated amounts of Ni*, DFT's layers rebuild the face or react, so their saturation is unsure, and a real face may go on reacting.", "rev-vdW-DF2": 423.0, "optB88-vdW": 398.0}, {"member": "Ni(Me-amd)2", "note": "With shared crowding, 748 K. Any metal from the precursor by itself grows at this compound face's rates, though it would soon cover the face, so such growth may be false. As the precursor lands, a ligand already lets go of much of its hold on the metal, so its binding includes that, and its first barriers aren't those of the whole molecule. Whether a search finds such a form is partly chance, and can make similar precursors' binding differ by over 2 eV. The precursor's carbon has no sink in the model's main runs, so any that stays shuts the face, and limits the growth by assumption. A lack of deposition by the precursor alone, or a window's upper end, is therefore no sign that it's stable. In the other limit, if its carbon can also become graphite with no barrier, which may be too easy, the precursor alone first goes on depositing at 325 °C in rev-vdW-DF2. Only bare C atoms and chains become graphite, so any other fragments can jam the face, and delay that by over 100 K. Near or below the simulated amounts of Ni*, DFT's layers rebuild the face or react, so their saturation is unsure, and a real face may go on reacting.", "RPBE": 673.0}, {"member": "Ni(PF3)4", "note": "None up to 923 K in rev-vdW-DF2, r²SCAN+rVV10, optB88-vdW and RPBE."}, {"member": "Ni(acac)2", "note": "No temperature can be given in rev-vdW-DF2, r²SCAN+rVV10, optB88-vdW and RPBE. The precursor's carbon has no sink in the model's main runs, so any that stays shuts the face, and limits the growth by assumption. A lack of deposition by the precursor alone, or a window's upper end, is therefore no sign that it's stable. In the other limit, if its carbon can also become graphite with no barrier, which may be too easy, the precursor alone still stops up to 650 °C in rev-vdW-DF2. Other residues, or fragments that don't reach bare C, can still shut the face, so that is no sign of stability either. Near or below the simulated amounts of O*, DFT's layers rebuild the face or react, so their saturation is unsure, and a real face may go on reacting."}, {"member": "Ni(dmap)2", "note": "No temperature can be given in RPBE. With shared crowding, none. Any metal from the precursor by itself grows at this compound face's rates, though it would soon cover the face, so such growth may be false. The precursor's carbon has no sink in the model's main runs, so any that stays shuts the face, and limits the growth by assumption. A lack of deposition by the precursor alone, or a window's upper end, is therefore no sign that it's stable. In the other limit, if its carbon can also become graphite with no barrier, which may be too easy, the precursor alone still stops up to 650 °C in rev-vdW-DF2. Other residues, or fragments that don't reach bare C, can still shut the face, so that is no sign of stability either. Near or below the simulated amounts of O*, DFT's layers rebuild the face or react, so their saturation is unsure, and a real face may go on reacting.", "rev-vdW-DF2": 823.0, "r²SCAN+rVV10": 898.0, "optB88-vdW": 848.0}, {"member": "Ni(iPr-amd)2", "note": "No temperature can be given in RPBE. With shared crowding, 773 K. Any metal from the precursor by itself grows at this compound face's rates, though it would soon cover the face, so such growth may be false. As the precursor lands, a ligand already lets go of much of its hold on the metal, so its binding includes that, and its first barriers aren't those of the whole molecule. Whether a search finds such a form is partly chance, and can make similar precursors' binding differ by over 2 eV. The precursor's carbon has no sink in the model's main runs, so any that stays shuts the face, and limits the growth by assumption. A lack of deposition by the precursor alone, or a window's upper end, is therefore no sign that it's stable. Only bare C atoms and chains become graphite, so any other fragments can jam the face, and delay that by over 100 K.", "r²SCAN+rVV10": 673.0}, {"member": "Ni(iPr-dad)2", "note": "No temperature can be given in RPBE. With shared crowding, 723 K. Any metal from the precursor by itself grows at this compound face's rates, though it would soon cover the face, so such growth may be false. The precursor's carbon has no sink in the model's main runs, so any that stays shuts the face, and limits the growth by assumption. A lack of deposition by the precursor alone, or a window's upper end, is therefore no sign that it's stable. In the other limit, if its carbon can also become graphite with no barrier, which may be too easy, the precursor alone first goes on depositing at 400 °C in rev-vdW-DF2. Only bare C atoms and chains become graphite, so any other fragments can jam the face, and delay that by over 100 K.", "rev-vdW-DF2": 673.0, "r²SCAN+rVV10": 698.0, "optB88-vdW": 673.0}, {"member": "Ni(tmeda)Cl2", "note": "With shared crowding, 898 K. Any metal from the precursor by itself grows at this compound face's rates, though it would soon cover the face, so such growth may be false. The precursor's carbon has no sink in the model's main runs, so any that stays shuts the face, and limits the growth by assumption. A lack of deposition by the precursor alone, or a window's upper end, is therefore no sign that it's stable. In the other limit, if its carbon can also become graphite with no barrier, which may be too easy, the precursor alone first goes on depositing at 575 °C in rev-vdW-DF2. Only bare C atoms and chains become graphite, so any other fragments can jam the face, and delay that by over 100 K. Each functional takes free Ni(tmeda)Cl2 at its own lowest spin, with 0 unpaired electrons in rev-vdW-DF2, but 2 in r²SCAN+rVV10 and 2 in RPBE. On the face they all began from rev-vdW-DF2's spin, so one that favours another may bind it too weakly, by up to several tenths of an eV. Near or below the simulated amounts of Ni* and Cl*, DFT's layers rebuild the face or react, so their saturation is unsure, and a real face may go on reacting.", "rev-vdW-DF2": 848.0, "r²SCAN+rVV10": 848.0, "optB88-vdW": 848.0, "RPBE": 723.0}, {"member": "NiCl2", "note": "For this halide the functionals may err downhill. rev-vdW-DF2's enthalpy of NiCl2(g) → Ni(s) + Cl2(g) at 25 °C is 0.29 eV, 63% under CCSD(T)'s 0.78 (which uses the metal's measured sublimation), and optB88-vdW's is near it. So their growth, above all by the precursor alone, may be false or begin too cold. Any metal from the precursor by itself grows at this compound face's rates, though it would soon cover the face, so such growth may be false. In rev-vdW-DF2 NiCl2's dose is over 10,000 times its vapour pressure at 50 to 275 °C, so it would probably just condense there. The model doesn't let it, so any growth there may be false. Near or below the simulated amounts of Ni* and Cl*, DFT's layers rebuild the face or react, so their saturation is unsure, and a real face may go on reacting.", "r²SCAN+rVV10": 923.0, "RPBE": 898.0}, {"member": "NiCp(NO)", "note": "No temperature can be given in r²SCAN+rVV10, optB88-vdW and RPBE. Any metal from the precursor by itself grows at this compound face's rates, though it would soon cover the face, so such growth may be false. The precursor's carbon has no sink in the model's main runs, so any that stays shuts the face, and limits the growth by assumption. A lack of deposition by the precursor alone, or a window's upper end, is therefore no sign that it's stable. In the other limit, if its carbon can also become graphite with no barrier, which may be too easy, the precursor alone still stops up to 650 °C in rev-vdW-DF2. Other residues, or fragments that don't reach bare C, can still shut the face, so that is no sign of stability either. Near or below the simulated amounts of N* and O*, DFT's layers rebuild the face or react, so their saturation is unsure, and a real face may go on reacting.", "rev-vdW-DF2": 923.0}, {"member": "NiCp2", "note": "No temperature can be given in r²SCAN+rVV10 and RPBE. Any metal from the precursor by itself grows at this compound face's rates, though it would soon cover the face, so such growth may be false. The precursor's carbon has no sink in the model's main runs, so any that stays shuts the face, and limits the growth by assumption. A lack of deposition by the precursor alone, or a window's upper end, is therefore no sign that it's stable. In the other limit, if its carbon can also become graphite with no barrier, which may be too easy, the precursor alone first goes on depositing at 625 °C in rev-vdW-DF2. Only bare C atoms and chains become graphite, so any other fragments can jam the face, and delay that by over 100 K. Near or below the simulated amounts of Ni*, DFT's layers rebuild the face or react, so their saturation is unsure, and a real face may go on reacting.", "rev-vdW-DF2": 923.0, "optB88-vdW": 898.0}]}, {"quantity": "the lowest temperature at which one dose of the precursor by itself leaves a C atom a nm² in broken ligands, in K", "methods_and_checks": ["Our own mean-field simulations of thermal ALD on one face of the film, every 25 °C from 50 to 650 °C, with rate constants from plane-wave DFT: rev-vdW-DF2's structures and vibrations, and each functional's single points. Doses are 10 Pa of the precursor for 2 s and 100 Pa of each co-reactant for 10 s. optB88-vdW is close kin to rev-vdW-DF2, and RPBE has no dispersion, which can give a molecule a false barrier to landing. The model has only the film's own surface and buries free carbon only where a quantity says so, so it can miss the decomposition that ends a real window. It assumes that by-products never return, so that an uphill cycle can run, that a dose of Si or B limits itself, and that just one layer of a compound film can react in a cycle, and mixes freely. It also assumes that H and a co-reactant's own species don't crowd the precursor's, though in DFT's layers they do. Many windows rest on that, so a note gives rev-vdW-DF2's value with shared crowding where it differs. Each cycle has its own list of steps, whose choice can change a carbon-bearing precursor's growth hundreds of times, and decide whether there is any. A full layer can jam, since a step's products need their whole size in it, which can give a false lack of growth. Growth can be very sensitive to those sizes: making one residue 7% smaller cut one cycle's a hundredfold, and giving fragments that differ only in H their own sizes, in place of one, moved some onsets by over 200 K, in several functionals alike. Growth counts as the film's where it's near its composition, the precursor doesn't go on depositing with its residues, and no one foreign solid stays favoured, with over one atom a nm² of its foreign elements on the face, through all the doses (in unlimited growth, the precursor's) of the last cycle, or of most of the last ones where they swing. One usually is after some dose, so a real film may be impure. Growth doesn't count as self-limited where a longer dose of the precursor, or of a co-reactant with Al or Zn, was found to raise the deposit steeply, to several layers. All four functionals put every checked deposition from a halide, a carbonyl or RuO4 too far uphill, by about half of its enthalpy's mean size, so a lack of growth, or etching, may be false even where they agree. This model missed our pass mark against published processes (70% of each outcome right, and temperatures within 50 K, better than guessing their median and 75% in order). So did an earlier version, whose cases guided its changes. It ran at its own doses, on flat faces, and is fitted to no case, but wasn't built blind to any. Growth counted, self-limited or not, at any temperature that the paper tried, unless one foreign solid stayed favoured. The figures are rev-vdW-DF2's. Its new cases are too few for a pass. Of 6 processes that grew the metal, it grew it in 3, but all of those are just old cases with one more dose. In 6 that grew an oxide or a nitride, it grew no metal, but nothing else either. For 7 precursors, its temperatures of decomposition were a mean 219 K from the published ones (42% of the absolute temperature; +162 K with its sign), or 120 K (23%; +40 K) if their carbon can become graphite, against 85 K for guessing their median. Many of the published ones are only upper bounds, and one is disputed. On the old cases, which are no test of the changes, it grew the metal in 19 of the 24 that did (RPBE in 4, and rev-vdW-DF2 in 2 if every adsorbate crowds every other), and wrongly in 3 of the 11 that didn't. It was off by 78 K (16%; +58 K) in 18 lowest reported temperatures of growth, against 47 K for guessing, and by 267 K (50%; +255 K) in 8 of decomposition, or 126 K (24%; +37 K) with graphite, against 86 K. Temperatures outside 50 to 650 °C count as those ends, and without graphite 9 of the 15 precursors didn't decompose below 650 °C. Most of the processes that grew the metal burn the ligands of Ru, Rh or Ir, and none confirms the model's growth from a chloride, or of a silicide or an aluminide. The model also missed our pass mark on published processes for Co, Cu, Ni, Pt, W and four nitrides, with no silicide or aluminide among them. They were listed beforehand, but the model was then changed after runs on closely related cycles, and a few weren't calculated. In rev-vdW-DF2 it grew the metal in 13 of 15 that did (7 if every adsorbate crowds every other, and 4 in RPBE), though two of those were only a Cu precursor's own decomposition. The count stayed at 13 until more of nitrogen's steps were added, which made it 14, but that came after these results had been seen, so the gain is no test. It grew the metal in just 2 of 12 more that had been set aside as poorer tests. It grew a conducting nitride in 2 of 10 that did, and only from 450 °C. Of 28 that gave an oxide, another nitride or nothing, it wrongly grew the conductor in 11 (4 with that crowding), and nothing in 14. With O₂ or O₃ as the only co-reactant, all 12 processes of Co, Cu, Ni and W really gave oxides, but it gave the metal in 7. It was off by a mean 122 K (23% of the absolute temperature; +89 K with its sign) in 11 lowest reported temperatures of growth, most of all on the nitrides, against 79 K for guessing their median. In 11 temperatures of decomposition, many only bounds and none on Cu or Ni, it was off by 264 K (51%; +264 K), or 135 K (26%; +84 K) with graphite, against 66 K. Those figures count as 650 °C the 2 that didn't grow below that, and the 7 that didn't decompose (1 with graphite)."], "members": [{"member": "Ni(CH2CHCH2)2", "note": "Perhaps lower in rev-vdW-DF2, r²SCAN+rVV10, optB88-vdW and RPBE. With shared crowding, 473 K. Any metal from the precursor by itself grows at this compound face's rates, though it would soon cover the face, so such growth may be false. The precursor's carbon has no sink in the model's main runs, so any that stays shuts the face, and limits the growth by assumption. A lack of deposition by the precursor alone, or a window's upper end, is therefore no sign that it's stable. In the other limit, if its carbon can also become graphite with no barrier, which may be too easy, the precursor alone first goes on depositing at 250 °C in rev-vdW-DF2. Only bare C atoms and chains become graphite, so any other fragments can jam the face, and delay that by over 100 K. Near or below the simulated amounts of Ni* and CH2CHCH2*, DFT's layers rebuild the face or react, so their saturation is unsure, and a real face may go on reacting.", "rev-vdW-DF2": 323.0, "r²SCAN+rVV10": 323.0, "optB88-vdW": 323.0, "RPBE": 323.0}, {"member": "Ni(CH2CHCH2)Cp", "note": "Perhaps lower in rev-vdW-DF2, r²SCAN+rVV10, optB88-vdW and RPBE. With shared crowding, 448 K. Any metal from the precursor by itself grows at this compound face's rates, though it would soon cover the face, so such growth may be false. The precursor's carbon has no sink in the model's main runs, so any that stays shuts the face, and limits the growth by assumption. A lack of deposition by the precursor alone, or a window's upper end, is therefore no sign that it's stable. In the other limit, if its carbon can also become graphite with no barrier, which may be too easy, the precursor alone first goes on depositing at 550 °C in rev-vdW-DF2. Only bare C atoms and chains become graphite, so any other fragments can jam the face, and delay that by over 100 K. Near or below the simulated amounts of Ni*, DFT's layers rebuild the face or react, so their saturation is unsure, and a real face may go on reacting.", "rev-vdW-DF2": 323.0, "r²SCAN+rVV10": 323.0, "optB88-vdW": 323.0, "RPBE": 323.0}, {"member": "Ni(CO)4", "note": "None up to 923 K in rev-vdW-DF2, r²SCAN+rVV10, optB88-vdW and RPBE. Any metal from the precursor by itself grows at this compound face's rates, though it would soon cover the face, so such growth may be false. The precursor's carbon has no sink in the model's main runs, so any that stays shuts the face, and limits the growth by assumption. A lack of deposition by the precursor alone, or a window's upper end, is therefore no sign that it's stable. In the other limit, if its carbon can also become graphite with no barrier, which may be too easy, the precursor alone first goes on depositing at 275 °C in rev-vdW-DF2. Only bare C atoms and chains become graphite, so any other fragments can jam the face, and delay that by over 100 K. Near or below the simulated amounts of Ni*, DFT's layers rebuild the face or react, so their saturation is unsure, and a real face may go on reacting."}, {"member": "Ni(EtCp)2", "note": "None up to 923 K in RPBE. Perhaps lower in rev-vdW-DF2, r²SCAN+rVV10 and optB88-vdW. Any metal from the precursor by itself grows at this compound face's rates, though it would soon cover the face, so such growth may be false. The precursor's carbon has no sink in the model's main runs, so any that stays shuts the face, and limits the growth by assumption. A lack of deposition by the precursor alone, or a window's upper end, is therefore no sign that it's stable. In the other limit, if its carbon can also become graphite with no barrier, which may be too easy, the precursor alone first goes on depositing at 150 °C in rev-vdW-DF2. Only bare C atoms and chains become graphite, so any other fragments can jam the face, and delay that by over 100 K. Near or below the simulated amounts of Ni*, DFT's layers rebuild the face or react, so their saturation is unsure, and a real face may go on reacting.", "rev-vdW-DF2": 323.0, "r²SCAN+rVV10": 323.0, "optB88-vdW": 323.0}, {"member": "Ni(Me-amd)2", "note": "Perhaps lower in rev-vdW-DF2, r²SCAN+rVV10, optB88-vdW and RPBE. With shared crowding, 398 K. Any metal from the precursor by itself grows at this compound face's rates, though it would soon cover the face, so such growth may be false. As the precursor lands, a ligand already lets go of much of its hold on the metal, so its binding includes that, and its first barriers aren't those of the whole molecule. Whether a search finds such a form is partly chance, and can make similar precursors' binding differ by over 2 eV. The precursor's carbon has no sink in the model's main runs, so any that stays shuts the face, and limits the growth by assumption. A lack of deposition by the precursor alone, or a window's upper end, is therefore no sign that it's stable. In the other limit, if its carbon can also become graphite with no barrier, which may be too easy, the precursor alone first goes on depositing at 325 °C in rev-vdW-DF2. Only bare C atoms and chains become graphite, so any other fragments can jam the face, and delay that by over 100 K. Near or below the simulated amounts of Ni*, DFT's layers rebuild the face or react, so their saturation is unsure, and a real face may go on reacting.", "rev-vdW-DF2": 323.0, "r²SCAN+rVV10": 323.0, "optB88-vdW": 323.0, "RPBE": 323.0}, {"member": "Ni(acac)2", "note": "None up to 923 K in RPBE. Perhaps lower in rev-vdW-DF2, r²SCAN+rVV10 and optB88-vdW. The precursor's carbon has no sink in the model's main runs, so any that stays shuts the face, and limits the growth by assumption. A lack of deposition by the precursor alone, or a window's upper end, is therefore no sign that it's stable. In the other limit, if its carbon can also become graphite with no barrier, which may be too easy, the precursor alone still stops up to 650 °C in rev-vdW-DF2. Other residues, or fragments that don't reach bare C, can still shut the face, so that is no sign of stability either. Near or below the simulated amounts of O*, DFT's layers rebuild the face or react, so their saturation is unsure, and a real face may go on reacting.", "rev-vdW-DF2": 323.0, "r²SCAN+rVV10": 323.0, "optB88-vdW": 323.0}, {"member": "Ni(dmap)2", "note": "None up to 923 K in RPBE. Perhaps lower in rev-vdW-DF2, r²SCAN+rVV10 and optB88-vdW. With shared crowding, 473 K. Any metal from the precursor by itself grows at this compound face's rates, though it would soon cover the face, so such growth may be false. The precursor's carbon has no sink in the model's main runs, so any that stays shuts the face, and limits the growth by assumption. A lack of deposition by the precursor alone, or a window's upper end, is therefore no sign that it's stable. In the other limit, if its carbon can also become graphite with no barrier, which may be too easy, the precursor alone still stops up to 650 °C in rev-vdW-DF2. Other residues, or fragments that don't reach bare C, can still shut the face, so that is no sign of stability either. Near or below the simulated amounts of O*, DFT's layers rebuild the face or react, so their saturation is unsure, and a real face may go on reacting.", "rev-vdW-DF2": 323.0, "r²SCAN+rVV10": 323.0, "optB88-vdW": 323.0}, {"member": "Ni(iPr-amd)2", "note": "None up to 923 K in RPBE. Any metal from the precursor by itself grows at this compound face's rates, though it would soon cover the face, so such growth may be false. As the precursor lands, a ligand already lets go of much of its hold on the metal, so its binding includes that, and its first barriers aren't those of the whole molecule. Whether a search finds such a form is partly chance, and can make similar precursors' binding differ by over 2 eV. The precursor's carbon has no sink in the model's main runs, so any that stays shuts the face, and limits the growth by assumption. A lack of deposition by the precursor alone, or a window's upper end, is therefore no sign that it's stable. Only bare C atoms and chains become graphite, so any other fragments can jam the face, and delay that by over 100 K."}, {"member": "Ni(iPr-dad)2", "note": "None up to 923 K in RPBE. With shared crowding, 448 K. Any metal from the precursor by itself grows at this compound face's rates, though it would soon cover the face, so such growth may be false. The precursor's carbon has no sink in the model's main runs, so any that stays shuts the face, and limits the growth by assumption. A lack of deposition by the precursor alone, or a window's upper end, is therefore no sign that it's stable. In the other limit, if its carbon can also become graphite with no barrier, which may be too easy, the precursor alone first goes on depositing at 400 °C in rev-vdW-DF2. Only bare C atoms and chains become graphite, so any other fragments can jam the face, and delay that by over 100 K.", "rev-vdW-DF2": 373.0, "r²SCAN+rVV10": 373.0, "optB88-vdW": 398.0}, {"member": "Ni(tmeda)Cl2", "note": "None up to 923 K in rev-vdW-DF2, r²SCAN+rVV10 and optB88-vdW. Any metal from the precursor by itself grows at this compound face's rates, though it would soon cover the face, so such growth may be false. The precursor's carbon has no sink in the model's main runs, so any that stays shuts the face, and limits the growth by assumption. A lack of deposition by the precursor alone, or a window's upper end, is therefore no sign that it's stable. In the other limit, if its carbon can also become graphite with no barrier, which may be too easy, the precursor alone first goes on depositing at 575 °C in rev-vdW-DF2. Only bare C atoms and chains become graphite, so any other fragments can jam the face, and delay that by over 100 K. Each functional takes free Ni(tmeda)Cl2 at its own lowest spin, with 0 unpaired electrons in rev-vdW-DF2, but 2 in r²SCAN+rVV10 and 2 in RPBE. On the face they all began from rev-vdW-DF2's spin, so one that favours another may bind it too weakly, by up to several tenths of an eV. Near or below the simulated amounts of Ni* and Cl*, DFT's layers rebuild the face or react, so their saturation is unsure, and a real face may go on reacting.", "RPBE": 923.0}, {"member": "NiCp(NO)", "note": "Perhaps lower in rev-vdW-DF2, r²SCAN+rVV10 and optB88-vdW. With shared crowding, 498 K. Any metal from the precursor by itself grows at this compound face's rates, though it would soon cover the face, so such growth may be false. The precursor's carbon has no sink in the model's main runs, so any that stays shuts the face, and limits the growth by assumption. A lack of deposition by the precursor alone, or a window's upper end, is therefore no sign that it's stable. In the other limit, if its carbon can also become graphite with no barrier, which may be too easy, the precursor alone still stops up to 650 °C in rev-vdW-DF2. Other residues, or fragments that don't reach bare C, can still shut the face, so that is no sign of stability either. Near or below the simulated amounts of N* and O*, DFT's layers rebuild the face or react, so their saturation is unsure, and a real face may go on reacting.", "rev-vdW-DF2": 323.0, "r²SCAN+rVV10": 323.0, "optB88-vdW": 323.0}, {"member": "NiCp2", "note": "None up to 923 K in RPBE. Perhaps lower in rev-vdW-DF2 and optB88-vdW. With shared crowding, 473 K. Any metal from the precursor by itself grows at this compound face's rates, though it would soon cover the face, so such growth may be false. The precursor's carbon has no sink in the model's main runs, so any that stays shuts the face, and limits the growth by assumption. A lack of deposition by the precursor alone, or a window's upper end, is therefore no sign that it's stable. In the other limit, if its carbon can also become graphite with no barrier, which may be too easy, the precursor alone first goes on depositing at 625 °C in rev-vdW-DF2. Only bare C atoms and chains become graphite, so any other fragments can jam the face, and delay that by over 100 K. Near or below the simulated amounts of Ni*, DFT's layers rebuild the face or react, so their saturation is unsure, and a real face may go on reacting.", "rev-vdW-DF2": 323.0, "r²SCAN+rVV10": 348.0, "optB88-vdW": 323.0}]}, {"quantity": "the lowest temperature at which the precursor by itself goes on depositing if its carbon can also become graphite with no barrier, in K", "methods_and_checks": ["Our own mean-field simulations of thermal ALD on one face of the film, every 25 °C from 50 to 650 °C, with rate constants from plane-wave DFT: rev-vdW-DF2's structures and vibrations, and each functional's single points. Doses are 10 Pa of the precursor for 2 s and 100 Pa of each co-reactant for 10 s. optB88-vdW is close kin to rev-vdW-DF2, and RPBE has no dispersion, which can give a molecule a false barrier to landing. The model has only the film's own surface and buries free carbon only where a quantity says so, so it can miss the decomposition that ends a real window. It assumes that by-products never return, so that an uphill cycle can run, that a dose of Si or B limits itself, and that just one layer of a compound film can react in a cycle, and mixes freely. It also assumes that H and a co-reactant's own species don't crowd the precursor's, though in DFT's layers they do. Many windows rest on that, so a note gives rev-vdW-DF2's value with shared crowding where it differs. Each cycle has its own list of steps, whose choice can change a carbon-bearing precursor's growth hundreds of times, and decide whether there is any. A full layer can jam, since a step's products need their whole size in it, which can give a false lack of growth. Growth can be very sensitive to those sizes: making one residue 7% smaller cut one cycle's a hundredfold, and giving fragments that differ only in H their own sizes, in place of one, moved some onsets by over 200 K, in several functionals alike. Growth counts as the film's where it's near its composition, the precursor doesn't go on depositing with its residues, and no one foreign solid stays favoured, with over one atom a nm² of its foreign elements on the face, through all the doses (in unlimited growth, the precursor's) of the last cycle, or of most of the last ones where they swing. One usually is after some dose, so a real film may be impure. Growth doesn't count as self-limited where a longer dose of the precursor, or of a co-reactant with Al or Zn, was found to raise the deposit steeply, to several layers. All four functionals put every checked deposition from a halide, a carbonyl or RuO4 too far uphill, by about half of its enthalpy's mean size, so a lack of growth, or etching, may be false even where they agree. This model missed our pass mark against published processes (70% of each outcome right, and temperatures within 50 K, better than guessing their median and 75% in order). So did an earlier version, whose cases guided its changes. It ran at its own doses, on flat faces, and is fitted to no case, but wasn't built blind to any. Growth counted, self-limited or not, at any temperature that the paper tried, unless one foreign solid stayed favoured. The figures are rev-vdW-DF2's. Its new cases are too few for a pass. Of 6 processes that grew the metal, it grew it in 3, but all of those are just old cases with one more dose. In 6 that grew an oxide or a nitride, it grew no metal, but nothing else either. For 7 precursors, its temperatures of decomposition were a mean 219 K from the published ones (42% of the absolute temperature; +162 K with its sign), or 120 K (23%; +40 K) if their carbon can become graphite, against 85 K for guessing their median. Many of the published ones are only upper bounds, and one is disputed. On the old cases, which are no test of the changes, it grew the metal in 19 of the 24 that did (RPBE in 4, and rev-vdW-DF2 in 2 if every adsorbate crowds every other), and wrongly in 3 of the 11 that didn't. It was off by 78 K (16%; +58 K) in 18 lowest reported temperatures of growth, against 47 K for guessing, and by 267 K (50%; +255 K) in 8 of decomposition, or 126 K (24%; +37 K) with graphite, against 86 K. Temperatures outside 50 to 650 °C count as those ends, and without graphite 9 of the 15 precursors didn't decompose below 650 °C. Most of the processes that grew the metal burn the ligands of Ru, Rh or Ir, and none confirms the model's growth from a chloride, or of a silicide or an aluminide. The model also missed our pass mark on published processes for Co, Cu, Ni, Pt, W and four nitrides, with no silicide or aluminide among them. They were listed beforehand, but the model was then changed after runs on closely related cycles, and a few weren't calculated. In rev-vdW-DF2 it grew the metal in 13 of 15 that did (7 if every adsorbate crowds every other, and 4 in RPBE), though two of those were only a Cu precursor's own decomposition. The count stayed at 13 until more of nitrogen's steps were added, which made it 14, but that came after these results had been seen, so the gain is no test. It grew the metal in just 2 of 12 more that had been set aside as poorer tests. It grew a conducting nitride in 2 of 10 that did, and only from 450 °C. Of 28 that gave an oxide, another nitride or nothing, it wrongly grew the conductor in 11 (4 with that crowding), and nothing in 14. With O₂ or O₃ as the only co-reactant, all 12 processes of Co, Cu, Ni and W really gave oxides, but it gave the metal in 7. It was off by a mean 122 K (23% of the absolute temperature; +89 K with its sign) in 11 lowest reported temperatures of growth, most of all on the nitrides, against 79 K for guessing their median. In 11 temperatures of decomposition, many only bounds and none on Cu or Ni, it was off by 264 K (51%; +264 K), or 135 K (26%; +84 K) with graphite, against 66 K. Those figures count as 650 °C the 2 that didn't grow below that, and the 7 that didn't decompose (1 with graphite)."], "members": [{"member": "Ni(CH2CHCH2)2", "note": "Any metal from the precursor by itself grows at this compound face's rates, though it would soon cover the face, so such growth may be false. The precursor's carbon has no sink in the model's main runs, so any that stays shuts the face, and limits the growth by assumption. A lack of deposition by the precursor alone, or a window's upper end, is therefore no sign that it's stable. In the other limit, if its carbon can also become graphite with no barrier, which may be too easy, the precursor alone first goes on depositing at 250 °C in rev-vdW-DF2. Only bare C atoms and chains become graphite, so any other fragments can jam the face, and delay that by over 100 K. Near or below the simulated amounts of Ni* and CH2CHCH2*, DFT's layers rebuild the face or react, so their saturation is unsure, and a real face may go on reacting.", "rev-vdW-DF2": 523.0, "r²SCAN+rVV10": 523.0, "optB88-vdW": 523.0, "RPBE": 498.0}, {"member": "Ni(CH2CHCH2)Cp", "note": "No temperature can be given in RPBE. Any metal from the precursor by itself grows at this compound face's rates, though it would soon cover the face, so such growth may be false. The precursor's carbon has no sink in the model's main runs, so any that stays shuts the face, and limits the growth by assumption. A lack of deposition by the precursor alone, or a window's upper end, is therefore no sign that it's stable. In the other limit, if its carbon can also become graphite with no barrier, which may be too easy, the precursor alone first goes on depositing at 550 °C in rev-vdW-DF2. Only bare C atoms and chains become graphite, so any other fragments can jam the face, and delay that by over 100 K. Near or below the simulated amounts of Ni*, DFT's layers rebuild the face or react, so their saturation is unsure, and a real face may go on reacting.", "rev-vdW-DF2": 823.0, "r²SCAN+rVV10": 873.0, "optB88-vdW": 848.0}, {"member": "Ni(CO)4", "note": "No temperature can be given in RPBE. With shared crowding, none. Any metal from the precursor by itself grows at this compound face's rates, though it would soon cover the face, so such growth may be false. The precursor's carbon has no sink in the model's main runs, so any that stays shuts the face, and limits the growth by assumption. A lack of deposition by the precursor alone, or a window's upper end, is therefore no sign that it's stable. In the other limit, if its carbon can also become graphite with no barrier, which may be too easy, the precursor alone first goes on depositing at 275 °C in rev-vdW-DF2. Only bare C atoms and chains become graphite, so any other fragments can jam the face, and delay that by over 100 K. Near or below the simulated amounts of Ni*, DFT's layers rebuild the face or react, so their saturation is unsure, and a real face may go on reacting.", "optB88-vdW": 498.0}, {"member": "Ni(EtCp)2", "note": "No temperature can be given in RPBE. With shared crowding, none. Any metal from the precursor by itself grows at this compound face's rates, though it would soon cover the face, so such growth may be false. The precursor's carbon has no sink in the model's main runs, so any that stays shuts the face, and limits the growth by assumption. A lack of deposition by the precursor alone, or a window's upper end, is therefore no sign that it's stable. In the other limit, if its carbon can also become graphite with no barrier, which may be too easy, the precursor alone first goes on depositing at 150 °C in rev-vdW-DF2. Only bare C atoms and chains become graphite, so any other fragments can jam the face, and delay that by over 100 K. Near or below the simulated amounts of Ni*, DFT's layers rebuild the face or react, so their saturation is unsure, and a real face may go on reacting.", "rev-vdW-DF2": 423.0, "optB88-vdW": 398.0}, {"member": "Ni(Me-amd)2", "note": "With shared crowding, 748 K. Any metal from the precursor by itself grows at this compound face's rates, though it would soon cover the face, so such growth may be false. As the precursor lands, a ligand already lets go of much of its hold on the metal, so its binding includes that, and its first barriers aren't those of the whole molecule. Whether a search finds such a form is partly chance, and can make similar precursors' binding differ by over 2 eV. The precursor's carbon has no sink in the model's main runs, so any that stays shuts the face, and limits the growth by assumption. A lack of deposition by the precursor alone, or a window's upper end, is therefore no sign that it's stable. In the other limit, if its carbon can also become graphite with no barrier, which may be too easy, the precursor alone first goes on depositing at 325 °C in rev-vdW-DF2. Only bare C atoms and chains become graphite, so any other fragments can jam the face, and delay that by over 100 K. Near or below the simulated amounts of Ni*, DFT's layers rebuild the face or react, so their saturation is unsure, and a real face may go on reacting.", "RPBE": 673.0}, {"member": "Ni(acac)2", "note": "No temperature can be given in rev-vdW-DF2, r²SCAN+rVV10, optB88-vdW and RPBE. The precursor's carbon has no sink in the model's main runs, so any that stays shuts the face, and limits the growth by assumption. A lack of deposition by the precursor alone, or a window's upper end, is therefore no sign that it's stable. In the other limit, if its carbon can also become graphite with no barrier, which may be too easy, the precursor alone still stops up to 650 °C in rev-vdW-DF2. Other residues, or fragments that don't reach bare C, can still shut the face, so that is no sign of stability either. Near or below the simulated amounts of O*, DFT's layers rebuild the face or react, so their saturation is unsure, and a real face may go on reacting."}, {"member": "Ni(dmap)2", "note": "No temperature can be given in rev-vdW-DF2, r²SCAN+rVV10, optB88-vdW and RPBE. Any metal from the precursor by itself grows at this compound face's rates, though it would soon cover the face, so such growth may be false. The precursor's carbon has no sink in the model's main runs, so any that stays shuts the face, and limits the growth by assumption. A lack of deposition by the precursor alone, or a window's upper end, is therefore no sign that it's stable. In the other limit, if its carbon can also become graphite with no barrier, which may be too easy, the precursor alone still stops up to 650 °C in rev-vdW-DF2. Other residues, or fragments that don't reach bare C, can still shut the face, so that is no sign of stability either. Near or below the simulated amounts of O*, DFT's layers rebuild the face or react, so their saturation is unsure, and a real face may go on reacting."}, {"member": "Ni(iPr-amd)2", "note": "No temperature can be given in RPBE. With shared crowding, none. Any metal from the precursor by itself grows at this compound face's rates, though it would soon cover the face, so such growth may be false. As the precursor lands, a ligand already lets go of much of its hold on the metal, so its binding includes that, and its first barriers aren't those of the whole molecule. Whether a search finds such a form is partly chance, and can make similar precursors' binding differ by over 2 eV. The precursor's carbon has no sink in the model's main runs, so any that stays shuts the face, and limits the growth by assumption. A lack of deposition by the precursor alone, or a window's upper end, is therefore no sign that it's stable. Only bare C atoms and chains become graphite, so any other fragments can jam the face, and delay that by over 100 K.", "r²SCAN+rVV10": 673.0}, {"member": "Ni(iPr-dad)2", "note": "No temperature can be given in RPBE. With shared crowding, none. Any metal from the precursor by itself grows at this compound face's rates, though it would soon cover the face, so such growth may be false. The precursor's carbon has no sink in the model's main runs, so any that stays shuts the face, and limits the growth by assumption. A lack of deposition by the precursor alone, or a window's upper end, is therefore no sign that it's stable. In the other limit, if its carbon can also become graphite with no barrier, which may be too easy, the precursor alone first goes on depositing at 400 °C in rev-vdW-DF2. Only bare C atoms and chains become graphite, so any other fragments can jam the face, and delay that by over 100 K.", "rev-vdW-DF2": 673.0, "r²SCAN+rVV10": 698.0}, {"member": "Ni(tmeda)Cl2", "note": "With shared crowding, 898 K. Any metal from the precursor by itself grows at this compound face's rates, though it would soon cover the face, so such growth may be false. The precursor's carbon has no sink in the model's main runs, so any that stays shuts the face, and limits the growth by assumption. A lack of deposition by the precursor alone, or a window's upper end, is therefore no sign that it's stable. In the other limit, if its carbon can also become graphite with no barrier, which may be too easy, the precursor alone first goes on depositing at 575 °C in rev-vdW-DF2. Only bare C atoms and chains become graphite, so any other fragments can jam the face, and delay that by over 100 K. Each functional takes free Ni(tmeda)Cl2 at its own lowest spin, with 0 unpaired electrons in rev-vdW-DF2, but 2 in r²SCAN+rVV10 and 2 in RPBE. On the face they all began from rev-vdW-DF2's spin, so one that favours another may bind it too weakly, by up to several tenths of an eV. Near or below the simulated amounts of Ni* and Cl*, DFT's layers rebuild the face or react, so their saturation is unsure, and a real face may go on reacting.", "rev-vdW-DF2": 848.0, "r²SCAN+rVV10": 848.0, "optB88-vdW": 848.0, "RPBE": 723.0}, {"member": "NiCp(NO)", "note": "No temperature can be given in rev-vdW-DF2, optB88-vdW and RPBE. With shared crowding, 898 K. Any metal from the precursor by itself grows at this compound face's rates, though it would soon cover the face, so such growth may be false. The precursor's carbon has no sink in the model's main runs, so any that stays shuts the face, and limits the growth by assumption. A lack of deposition by the precursor alone, or a window's upper end, is therefore no sign that it's stable. In the other limit, if its carbon can also become graphite with no barrier, which may be too easy, the precursor alone still stops up to 650 °C in rev-vdW-DF2. Other residues, or fragments that don't reach bare C, can still shut the face, so that is no sign of stability either. Near or below the simulated amounts of N* and O*, DFT's layers rebuild the face or react, so their saturation is unsure, and a real face may go on reacting.", "r²SCAN+rVV10": 923.0}, {"member": "NiCp2", "note": "No temperature can be given in r²SCAN+rVV10 and RPBE. With shared crowding, none. Any metal from the precursor by itself grows at this compound face's rates, though it would soon cover the face, so such growth may be false. The precursor's carbon has no sink in the model's main runs, so any that stays shuts the face, and limits the growth by assumption. A lack of deposition by the precursor alone, or a window's upper end, is therefore no sign that it's stable. In the other limit, if its carbon can also become graphite with no barrier, which may be too easy, the precursor alone first goes on depositing at 625 °C in rev-vdW-DF2. Only bare C atoms and chains become graphite, so any other fragments can jam the face, and delay that by over 100 K. Near or below the simulated amounts of Ni*, DFT's layers rebuild the face or react, so their saturation is unsure, and a real face may go on reacting.", "rev-vdW-DF2": 898.0, "optB88-vdW": 898.0}]}, {"quantity": "the width of the film's window of self-limited growth up to 400 °C, in K (25 for each temperature in it)", "methods_and_checks": ["Our own mean-field simulations of thermal ALD on one face of the film, every 25 °C from 50 to 650 °C, with rate constants from plane-wave DFT: rev-vdW-DF2's structures and vibrations, and each functional's single points. Doses are 10 Pa of the precursor for 2 s and 100 Pa of each co-reactant for 10 s. optB88-vdW is close kin to rev-vdW-DF2, and RPBE has no dispersion, which can give a molecule a false barrier to landing. The model has only the film's own surface and buries free carbon only where a quantity says so, so it can miss the decomposition that ends a real window. It assumes that by-products never return, so that an uphill cycle can run, that a dose of Si or B limits itself, and that just one layer of a compound film can react in a cycle, and mixes freely. It also assumes that H and a co-reactant's own species don't crowd the precursor's, though in DFT's layers they do. Many windows rest on that, so a note gives rev-vdW-DF2's value with shared crowding where it differs. Each cycle has its own list of steps, whose choice can change a carbon-bearing precursor's growth hundreds of times, and decide whether there is any. A full layer can jam, since a step's products need their whole size in it, which can give a false lack of growth. Growth can be very sensitive to those sizes: making one residue 7% smaller cut one cycle's a hundredfold, and giving fragments that differ only in H their own sizes, in place of one, moved some onsets by over 200 K, in several functionals alike. Growth counts as the film's where it's near its composition, the precursor doesn't go on depositing with its residues, and no one foreign solid stays favoured, with over one atom a nm² of its foreign elements on the face, through all the doses (in unlimited growth, the precursor's) of the last cycle, or of most of the last ones where they swing. One usually is after some dose, so a real film may be impure. Growth doesn't count as self-limited where a longer dose of the precursor, or of a co-reactant with Al or Zn, was found to raise the deposit steeply, to several layers. All four functionals put every checked deposition from a halide, a carbonyl or RuO4 too far uphill, by about half of its enthalpy's mean size, so a lack of growth, or etching, may be false even where they agree. This model missed our pass mark against published processes (70% of each outcome right, and temperatures within 50 K, better than guessing their median and 75% in order). So did an earlier version, whose cases guided its changes. It ran at its own doses, on flat faces, and is fitted to no case, but wasn't built blind to any. Growth counted, self-limited or not, at any temperature that the paper tried, unless one foreign solid stayed favoured. The figures are rev-vdW-DF2's. Its new cases are too few for a pass. Of 6 processes that grew the metal, it grew it in 3, but all of those are just old cases with one more dose. In 6 that grew an oxide or a nitride, it grew no metal, but nothing else either. For 7 precursors, its temperatures of decomposition were a mean 219 K from the published ones (42% of the absolute temperature; +162 K with its sign), or 120 K (23%; +40 K) if their carbon can become graphite, against 85 K for guessing their median. Many of the published ones are only upper bounds, and one is disputed. On the old cases, which are no test of the changes, it grew the metal in 19 of the 24 that did (RPBE in 4, and rev-vdW-DF2 in 2 if every adsorbate crowds every other), and wrongly in 3 of the 11 that didn't. It was off by 78 K (16%; +58 K) in 18 lowest reported temperatures of growth, against 47 K for guessing, and by 267 K (50%; +255 K) in 8 of decomposition, or 126 K (24%; +37 K) with graphite, against 86 K. Temperatures outside 50 to 650 °C count as those ends, and without graphite 9 of the 15 precursors didn't decompose below 650 °C. Most of the processes that grew the metal burn the ligands of Ru, Rh or Ir, and none confirms the model's growth from a chloride, or of a silicide or an aluminide. The model also missed our pass mark on published processes for Co, Cu, Ni, Pt, W and four nitrides, with no silicide or aluminide among them. They were listed beforehand, but the model was then changed after runs on closely related cycles, and a few weren't calculated. In rev-vdW-DF2 it grew the metal in 13 of 15 that did (7 if every adsorbate crowds every other, and 4 in RPBE), though two of those were only a Cu precursor's own decomposition. The count stayed at 13 until more of nitrogen's steps were added, which made it 14, but that came after these results had been seen, so the gain is no test. It grew the metal in just 2 of 12 more that had been set aside as poorer tests. It grew a conducting nitride in 2 of 10 that did, and only from 450 °C. Of 28 that gave an oxide, another nitride or nothing, it wrongly grew the conductor in 11 (4 with that crowding), and nothing in 14. With O₂ or O₃ as the only co-reactant, all 12 processes of Co, Cu, Ni and W really gave oxides, but it gave the metal in 7. It was off by a mean 122 K (23% of the absolute temperature; +89 K with its sign) in 11 lowest reported temperatures of growth, most of all on the nitrides, against 79 K for guessing their median. In 11 temperatures of decomposition, many only bounds and none on Cu or Ni, it was off by 264 K (51%; +264 K), or 135 K (26%; +84 K) with graphite, against 66 K. Those figures count as 650 °C the 2 that didn't grow below that, and the 7 that didn't decompose (1 with graphite)."], "members": [{"member": "Ni(CH2CHCH2)2", "note": "Any metal from the precursor by itself grows at this compound face's rates, though it would soon cover the face, so such growth may be false. The precursor's carbon has no sink in the model's main runs, so any that stays shuts the face, and limits the growth by assumption. A lack of deposition by the precursor alone, or a window's upper end, is therefore no sign that it's stable. In the other limit, if its carbon can also become graphite with no barrier, which may be too easy, the precursor alone first goes on depositing at 250 °C in rev-vdW-DF2. Only bare C atoms and chains become graphite, so any other fragments can jam the face, and delay that by over 100 K. Growth counts as self-limited at 300 °C in optB88-vdW, though it's unlimited at a lower temperature. Only thresholds tell the two apart, so it may still rise in step with the dose. At 225 °C in RPBE, where no growth is given, Ni starts to deposit within 200 more cycles, though perhaps not as the pure film. A functional was run so long at one temperature at most, so growth may start late at others too. Near or below the simulated amounts of Ni* and CH2CHCH2*, DFT's layers rebuild the face or react, so their saturation is unsure, and a real face may go on reacting.", "rev-vdW-DF2": 0.0, "r²SCAN+rVV10": 0.0, "optB88-vdW": 0.0, "RPBE": 0.0}, {"member": "Ni(CH2CHCH2)Cp", "note": "Any metal from the precursor by itself grows at this compound face's rates, though it would soon cover the face, so such growth may be false. The precursor's carbon has no sink in the model's main runs, so any that stays shuts the face, and limits the growth by assumption. A lack of deposition by the precursor alone, or a window's upper end, is therefore no sign that it's stable. In the other limit, if its carbon can also become graphite with no barrier, which may be too easy, the precursor alone first goes on depositing at 550 °C in rev-vdW-DF2. Only bare C atoms and chains become graphite, so any other fragments can jam the face, and delay that by over 100 K. Near or below the simulated amounts of Ni*, DFT's layers rebuild the face or react, so their saturation is unsure, and a real face may go on reacting.", "rev-vdW-DF2": 0.0, "r²SCAN+rVV10": 0.0, "optB88-vdW": 0.0, "RPBE": 0.0}, {"member": "Ni(CO)4", "note": "Any metal from the precursor by itself grows at this compound face's rates, though it would soon cover the face, so such growth may be false. The precursor's carbon has no sink in the model's main runs, so any that stays shuts the face, and limits the growth by assumption. A lack of deposition by the precursor alone, or a window's upper end, is therefore no sign that it's stable. In the other limit, if its carbon can also become graphite with no barrier, which may be too easy, the precursor alone first goes on depositing at 275 °C in rev-vdW-DF2. Only bare C atoms and chains become graphite, so any other fragments can jam the face, and delay that by over 100 K. Near or below the simulated amounts of Ni*, DFT's layers rebuild the face or react, so their saturation is unsure, and a real face may go on reacting.", "rev-vdW-DF2": 0.0, "r²SCAN+rVV10": 0.0, "optB88-vdW": 0.0, "RPBE": 0.0}, {"member": "Ni(EtCp)2", "note": "Any metal from the precursor by itself grows at this compound face's rates, though it would soon cover the face, so such growth may be false. The precursor's carbon has no sink in the model's main runs, so any that stays shuts the face, and limits the growth by assumption. A lack of deposition by the precursor alone, or a window's upper end, is therefore no sign that it's stable. In the other limit, if its carbon can also become graphite with no barrier, which may be too easy, the precursor alone first goes on depositing at 150 °C in rev-vdW-DF2. Only bare C atoms and chains become graphite, so any other fragments can jam the face, and delay that by over 100 K. Growth counts as self-limited at 500 to 625 °C in r²SCAN+rVV10, though it's unlimited at a lower temperature. Only thresholds tell the two apart, so it may still rise in step with the dose. At 100 °C in optB88-vdW, where no growth is given, Ni starts to deposit within 200 more cycles, though perhaps not as the pure film. A functional was run so long at one temperature at most, so growth may start late at others too. Near or below the simulated amounts of Ni*, DFT's layers rebuild the face or react, so their saturation is unsure, and a real face may go on reacting.", "rev-vdW-DF2": 0.0, "r²SCAN+rVV10": 0.0, "optB88-vdW": 0.0, "RPBE": 0.0}, {"member": "Ni(Me-amd)2", "note": "Any metal from the precursor by itself grows at this compound face's rates, though it would soon cover the face, so such growth may be false. As the precursor lands, a ligand already lets go of much of its hold on the metal, so its binding includes that, and its first barriers aren't those of the whole molecule. Whether a search finds such a form is partly chance, and can make similar precursors' binding differ by over 2 eV. The precursor's carbon has no sink in the model's main runs, so any that stays shuts the face, and limits the growth by assumption. A lack of deposition by the precursor alone, or a window's upper end, is therefore no sign that it's stable. In the other limit, if its carbon can also become graphite with no barrier, which may be too easy, the precursor alone first goes on depositing at 325 °C in rev-vdW-DF2. Only bare C atoms and chains become graphite, so any other fragments can jam the face, and delay that by over 100 K. Near or below the simulated amounts of Ni*, DFT's layers rebuild the face or react, so their saturation is unsure, and a real face may go on reacting.", "rev-vdW-DF2": 0.0, "r²SCAN+rVV10": 0.0, "optB88-vdW": 0.0, "RPBE": 0.0}, {"member": "Ni(PF3)4", "rev-vdW-DF2": 0.0, "r²SCAN+rVV10": 0.0, "optB88-vdW": 0.0, "RPBE": 0.0}, {"member": "Ni(acac)2", "note": "The precursor's carbon has no sink in the model's main runs, so any that stays shuts the face, and limits the growth by assumption. A lack of deposition by the precursor alone, or a window's upper end, is therefore no sign that it's stable. In the other limit, if its carbon can also become graphite with no barrier, which may be too easy, the precursor alone still stops up to 650 °C in rev-vdW-DF2. Other residues, or fragments that don't reach bare C, can still shut the face, so that is no sign of stability either. Near or below the simulated amounts of O*, DFT's layers rebuild the face or react, so their saturation is unsure, and a real face may go on reacting.", "rev-vdW-DF2": 0.0, "r²SCAN+rVV10": 0.0, "optB88-vdW": 0.0, "RPBE": 0.0}, {"member": "Ni(dmap)2", "note": "Any metal from the precursor by itself grows at this compound face's rates, though it would soon cover the face, so such growth may be false. The precursor's carbon has no sink in the model's main runs, so any that stays shuts the face, and limits the growth by assumption. A lack of deposition by the precursor alone, or a window's upper end, is therefore no sign that it's stable. In the other limit, if its carbon can also become graphite with no barrier, which may be too easy, the precursor alone still stops up to 650 °C in rev-vdW-DF2. Other residues, or fragments that don't reach bare C, can still shut the face, so that is no sign of stability either. Growth counts as self-limited at 600 to 625 °C in rev-vdW-DF2, though it's unlimited at a lower temperature. Only thresholds tell the two apart, so it may still rise in step with the dose. Near or below the simulated amounts of O*, DFT's layers rebuild the face or react, so their saturation is unsure, and a real face may go on reacting.", "rev-vdW-DF2": 0.0, "r²SCAN+rVV10": 0.0, "optB88-vdW": 0.0, "RPBE": 0.0}, {"member": "Ni(iPr-amd)2", "note": "Any metal from the precursor by itself grows at this compound face's rates, though it would soon cover the face, so such growth may be false. As the precursor lands, a ligand already lets go of much of its hold on the metal, so its binding includes that, and its first barriers aren't those of the whole molecule. Whether a search finds such a form is partly chance, and can make similar precursors' binding differ by over 2 eV. The precursor's carbon has no sink in the model's main runs, so any that stays shuts the face, and limits the growth by assumption. A lack of deposition by the precursor alone, or a window's upper end, is therefore no sign that it's stable. Only bare C atoms and chains become graphite, so any other fragments can jam the face, and delay that by over 100 K. At 350 °C in r²SCAN+rVV10, where no growth is given, Ni starts to deposit within 200 more cycles, though perhaps not as the pure film. A functional was run so long at one temperature at most, so growth may start late at others too.", "rev-vdW-DF2": 0.0, "r²SCAN+rVV10": 0.0, "optB88-vdW": 0.0, "RPBE": 0.0}, {"member": "Ni(iPr-dad)2", "note": "Any metal from the precursor by itself grows at this compound face's rates, though it would soon cover the face, so such growth may be false. The precursor's carbon has no sink in the model's main runs, so any that stays shuts the face, and limits the growth by assumption. A lack of deposition by the precursor alone, or a window's upper end, is therefore no sign that it's stable. In the other limit, if its carbon can also become graphite with no barrier, which may be too easy, the precursor alone first goes on depositing at 400 °C in rev-vdW-DF2. Only bare C atoms and chains become graphite, so any other fragments can jam the face, and delay that by over 100 K.", "rev-vdW-DF2": 0.0, "r²SCAN+rVV10": 0.0, "optB88-vdW": 0.0, "RPBE": 0.0}, {"member": "Ni(tmeda)Cl2", "note": "Any metal from the precursor by itself grows at this compound face's rates, though it would soon cover the face, so such growth may be false. The precursor's carbon has no sink in the model's main runs, so any that stays shuts the face, and limits the growth by assumption. A lack of deposition by the precursor alone, or a window's upper end, is therefore no sign that it's stable. In the other limit, if its carbon can also become graphite with no barrier, which may be too easy, the precursor alone first goes on depositing at 575 °C in rev-vdW-DF2. Only bare C atoms and chains become graphite, so any other fragments can jam the face, and delay that by over 100 K. Each functional takes free Ni(tmeda)Cl2 at its own lowest spin, with 0 unpaired electrons in rev-vdW-DF2, but 2 in r²SCAN+rVV10 and 2 in RPBE. On the face they all began from rev-vdW-DF2's spin, so one that favours another may bind it too weakly, by up to several tenths of an eV. At 250 °C in r²SCAN+rVV10, where no growth is given, Ni starts to deposit within 200 more cycles, though perhaps not as the pure film. A functional was run so long at one temperature at most, so growth may start late at others too. Near or below the simulated amounts of Ni* and Cl*, DFT's layers rebuild the face or react, so their saturation is unsure, and a real face may go on reacting.", "rev-vdW-DF2": 0.0, "r²SCAN+rVV10": 0.0, "optB88-vdW": 0.0, "RPBE": 0.0}, {"member": "NiCl2", "note": "For this halide the functionals may err downhill. rev-vdW-DF2's enthalpy of NiCl2(g) → Ni(s) + Cl2(g) at 25 °C is 0.29 eV, 63% under CCSD(T)'s 0.78 (which uses the metal's measured sublimation), and optB88-vdW's is near it. So their growth, above all by the precursor alone, may be false or begin too cold. Any metal from the precursor by itself grows at this compound face's rates, though it would soon cover the face, so such growth may be false. In rev-vdW-DF2 NiCl2's dose is over 10,000 times its vapour pressure at 50 to 275 °C, so it would probably just condense there. The model doesn't let it, so any growth there may be false. Near or below the simulated amounts of Ni* and Cl*, DFT's layers rebuild the face or react, so their saturation is unsure, and a real face may go on reacting.", "rev-vdW-DF2": 0.0, "r²SCAN+rVV10": 0.0, "optB88-vdW": 0.0, "RPBE": 0.0}, {"member": "NiCp(NO)", "note": "Any metal from the precursor by itself grows at this compound face's rates, though it would soon cover the face, so such growth may be false. The precursor's carbon has no sink in the model's main runs, so any that stays shuts the face, and limits the growth by assumption. A lack of deposition by the precursor alone, or a window's upper end, is therefore no sign that it's stable. In the other limit, if its carbon can also become graphite with no barrier, which may be too easy, the precursor alone still stops up to 650 °C in rev-vdW-DF2. Other residues, or fragments that don't reach bare C, can still shut the face, so that is no sign of stability either. Near or below the simulated amounts of N* and O*, DFT's layers rebuild the face or react, so their saturation is unsure, and a real face may go on reacting.", "rev-vdW-DF2": 0.0, "r²SCAN+rVV10": 0.0, "optB88-vdW": 0.0, "RPBE": 0.0}, {"member": "NiCp2", "note": "Any metal from the precursor by itself grows at this compound face's rates, though it would soon cover the face, so such growth may be false. The precursor's carbon has no sink in the model's main runs, so any that stays shuts the face, and limits the growth by assumption. A lack of deposition by the precursor alone, or a window's upper end, is therefore no sign that it's stable. In the other limit, if its carbon can also become graphite with no barrier, which may be too easy, the precursor alone first goes on depositing at 625 °C in rev-vdW-DF2. Only bare C atoms and chains become graphite, so any other fragments can jam the face, and delay that by over 100 K. Near or below the simulated amounts of Ni*, DFT's layers rebuild the face or react, so their saturation is unsure, and a real face may go on reacting.", "rev-vdW-DF2": 0.0, "r²SCAN+rVV10": 0.0, "optB88-vdW": 0.0, "RPBE": 0.0}], "agreement": {"margin": 25.0, "all methods but RPBE": {"on_each_member's_sign": {"agree": 0, "disagree": 0, "too_close_to_tell": 14}, "on_each_pair's_order": {"agree": 0, "disagree": 0, "too_close_to_tell": 91}}, "all methods": {"on_each_member's_sign": {"agree": 0, "disagree": 0, "too_close_to_tell": 14}, "on_each_pair's_order": {"agree": 0, "disagree": 0, "too_close_to_tell": 91}}, "r²SCAN+rVV10 against rev-vdW-DF2": {"on_each_member's_sign": {"agree": 0, "disagree": 0, "too_close_to_tell": 14}, "on_each_pair's_order": {"agree": 0, "disagree": 0, "too_close_to_tell": 91}, "mean_difference": 0.0, "mean_absolute_difference_as_percent_of_the_mean_size": null, "mean_absolute_difference_in_changes_between_members_as_percent_of_their_mean_size": null}, "optB88-vdW against rev-vdW-DF2": {"on_each_member's_sign": {"agree": 0, "disagree": 0, "too_close_to_tell": 14}, "on_each_pair's_order": {"agree": 0, "disagree": 0, "too_close_to_tell": 91}, "mean_difference": 0.0, "mean_absolute_difference_as_percent_of_the_mean_size": null, "mean_absolute_difference_in_changes_between_members_as_percent_of_their_mean_size": null}, "RPBE against rev-vdW-DF2": {"on_each_member's_sign": {"agree": 0, "disagree": 0, "too_close_to_tell": 14}, "on_each_pair's_order": {"agree": 0, "disagree": 0, "too_close_to_tell": 91}, "mean_difference": 0.0, "mean_absolute_difference_as_percent_of_the_mean_size": null, "mean_absolute_difference_in_changes_between_members_as_percent_of_their_mean_size": null}}}]}